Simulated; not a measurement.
{"property": "cleavage with guests", "host": "Fe", "host_structure": "bcc", "plane": "(1 0 0)", "guest": "P on Fe sites", "coverage": "3.22 per nm², which is 1 in 4 of the plane's own cells", "series": ["The cleavage of bcc Fe on (1 0 0), with guests on Fe sites, 1 in 4 cells", "The cleavage of bcc Fe on (1 0 0), with P on Fe sites"], "definition": "The guests lie in an ordered sheet at the cut. The work of separation is the energy to part the crystal at a cut, per unit area, and so is the sum of the two new faces' energies. The rigid one moves the two sides apart with no atom relaxed, and the traction is its slope with the opening. The relaxed work's change for each guest is the guest's energy on the new face less that in the crystal, which is the segregation energy in Rice and Wang's theory of embrittlement. A negative one weakens the crystal. The number of guests is fixed, as in a fast fracture, and every cell is neutral. The relaxed work takes them from their lowest form in the crystal to their lowest on a face, and the rigid one parts the crystal as it has relaxed around them. The rigid values are those of one cut. The cut one layer further along, or one that leaves the guests on the other half, can be weaker. Other defects of the same atoms in the crystal, such as an interstitial guest beside a vacancy, weren't searched, and may be lower. The z axis is the plane's normal, so a slab's upper face is (1 0 0).", "method": "PBEsol in VASP 6.6.1 (a patched build), on 40 sites that are 13.9 Å thick, in a cell of 5.58 × 5.58 Å, with about 12.5 Å of vacuum once they're apart. The learned potential PET-OMat ranked the plane's cuts, of which PBEsol's lowest was taken, and searched the clean faces for a reconstruction in this cell. It then relaxed the guest from the faces' outermost Fe sites, and from each sort of Fe site in the crystal, in 23 relaxations. PBEsol relaxed the lowest forms, and every value and structure here is DFT's. In the crystal the plane's lattice and the cell's lean were held, and its height relaxed on the coarser mesh, so the traction at no opening isn't quite zero. The guest was given no moment of its own in its relaxations. Proposed forms in which a layer peels off, or a whole dense plane of a clean face slides onto other sites, were left out, since in a metastable crystal they begin another phase. The slab's middle, with 8 of its atoms, was held as in the crystal. The rest was relaxed on 25 k-points, and the energy is on 64 k-points, with Methfessel–Paxton smearing of 0.16 eV and, where its faces differ, a dipole correction. A relaxation had that only if the slab has a gap and its two vacuum levels differ by over 1 eV. The closed cell has the same points in the plane, and its cut was opened by lengthening its third vector, with fewer points along that as it opens, which can move the curve's tail by up to 3% of the work. All values are from plane waves to 600 eV and the PAW datasets Fe_sv_GW and P_h. Stresses were corrected for the basis's Pulay stress. The runs had collinear spin, from a ferromagnetic start. r²SCAN, RPBE and r²SCAN+rVV10 repeated the key energies, and the traction at PBEsol's peak, as single points on its structures, strained to their own lattices, but for r²SCAN+rVV10, which is on r²SCAN's. The other functionals had the starting moments of PBEsol's magnetic states, and tried no others. Bader's charges are from critic2. Neighbours are listed out to 2.95 Å, or to 1.22 times the nearest one's distance if that is more, and gaps are those on the k-mesh. There is no spin–orbit coupling, zero-point motion or temperature.", "known_errors": "On the cases calculated so far, the main method missed its check against published measurements, most of them taken from abstracts or at second hand: against solutes' measured enthalpies of segregation to elements' surfaces, the sign was right in 63 of 69. The size was off by 85% (0.33 eV) at the median of 30, and typically 1.7 times the measured one, and the order was right in 87% of the pairs whose measurements differ by over 30%. In a few tests, a finer k-mesh, a thicker slab or single points in a second code, our DFT code, moved a guest's change in the relaxed work by about 0.01 eV, or under 1% of its cell's work. A harder search of 9 random cases moved none by over 0.01 eV. Those forms are included, but a face, or a guest on a site, may have a lower one too. The changes in the rigid work and the traction depend far more on the guest's form, and on how it lies to the cut: with N in AlN, two equally low forms give the first as 0.0 and −1.0 eV. r²SCAN overstates ferromagnetic metals' moments, so PBEsol is the main method here.", "doubts": ["Some of these results are doubtful; see the notes after them."], "change_in_the_relaxed_work_eV_per_guest": {"PBEsol": -1.13, "r2SCAN": -0.87, "RPBE": -1.05, "r2SCAN+rVV10": null}, "agreement_on_that_change": "The methods agree on the sign. They span 0.26 eV, or 26% of their mean size.", "change_in_the_relaxed_work_percent": {"PBEsol": -9.4, "r2SCAN": -8.9, "RPBE": -11.7, "r2SCAN+rVV10": null}, "change_in_the_rigid_work_eV_per_guest": {"PBEsol": -1.04, "r2SCAN": -0.72, "RPBE": -0.94, "r2SCAN+rVV10": null}, "change_in_the_peak_traction_percent": {"PBEsol": -8.2, "r2SCAN": -9.2, "RPBE": -8.8, "r2SCAN+rVV10": null}, "agreement_on_the_traction's_change": "The methods agree on the sign. They span 1 percentage points, or 11% of their mean size.", "relaxed_work_of_separation_J_per_m2": {"with_guests": {"PBEsol": 5.62, "r2SCAN": 4.34, "RPBE": 3.88, "r2SCAN+rVV10": 4.97}, "clean": {"PBEsol": 6.21, "r2SCAN": 4.77, "RPBE": 4.39, "r2SCAN+rVV10": null}}, "peak_traction_GPa": {"with_guests": {"PBEsol": 37.6, "r2SCAN": 29.3, "RPBE": 27.6, "r2SCAN+rVV10": 31.0}, "clean": {"PBEsol": 41.0, "r2SCAN": 32.2, "RPBE": 30.2, "r2SCAN+rVV10": null}}, "cut": {"bonds_broken_in_the_cell": "16 Fe–Fe of 2.41 Å, 8 Fe–Fe of 2.79 Å", "outermost_atoms": "4 Fe on both faces", "gap_between_its_atomic_planes_ang": 1.39}, "perfect_crystal_PBEsol": {"space_group": "Im-3m (229)", "conventional_cell_to_which_the_indices_refer": {"a_ang": 2.788}, "atoms": [{"element": "Fe", "neighbours_ang": "8 Fe at 2.415, 6 Fe at 2.788", "bader_charge_e": 0.0, "moment_muB": 2.11}]}, "guest_in_the_crystal_PBEsol": {"distance_from_the_cut's_middle_ang": 0.69, "neighbours_ang": "8 Fe at 2.392, 6 Fe at 2.786", "bader_charge_e": -0.59, "moment_muB": -0.02, "expansion_along_the_normal_ang": -0.03, "starts_on_the_coarser_mesh": [{"start": "one of the search's", "ended": "as the one given"}], "structure": {"cell_ang": [[5.576, 0.0, 0.0], [0.0, 5.576, 0.0], [0.0, 0.0, 13.914]], "atoms_ang": ["Fe 1.405 -1.405 0.683", "Fe 2.788 -2.788 2.086", "Fe 4.183 -4.183 3.476", "Fe 5.576 -5.576 4.861", "Fe 6.970 -6.970 6.261", "Fe 8.364 -8.364 7.655", "Fe 9.759 -9.759 9.047", "Fe 11.152 -11.152 10.470", "Fe 12.558 -12.558 11.840", "Fe 1.405 1.405 0.683", "Fe 2.788 0.000 2.076", "Fe 4.183 -1.393 3.476", "Fe 5.576 -2.788 4.868", "Fe 6.970 -4.182 6.261", "Fe 8.364 -5.576 7.654", "Fe 9.759 -6.969 9.047", "Fe 11.152 -8.364 10.446", "Fe 12.558 -9.747 11.840", "Fe 13.940 -11.152 13.218", "Fe 4.171 -1.405 0.683", "Fe 5.576 -2.788 2.076", "Fe 6.969 -4.183 3.476", "Fe 8.364 -5.576 4.868", "Fe 9.758 -6.970 6.261", "Fe 11.152 -8.364 7.654", "Fe 12.545 -9.759 9.047", "Fe 13.940 -11.152 10.446", "Fe 15.323 -12.558 11.840", "Fe 16.728 -13.940 13.218", "Fe 4.171 1.405 0.683", "Fe 5.576 0.000 2.053", "Fe 6.969 -1.393 3.476", "Fe 8.364 -2.788 4.867", "Fe 9.758 -4.182 6.261", "Fe 11.152 -5.576 7.662", "Fe 12.545 -6.969 9.047", "Fe 13.940 -8.364 10.436", "Fe 15.323 -9.747 11.840", "Fe 16.728 -11.152 13.218", "P 13.940 -13.940 13.218"]}}, "guest_on_a_face_PBEsol": {"face": "upper", "height_over_the_host's_outermost_atom_ang": -0.15, "neighbours_ang": "4 Fe at 2.307, 1 Fe at 2.622, 4 Fe at 2.792", "bader_charge_e": -0.62, "moment_muB": -0.02, "work_function_eV": {"upper_face": 3.88, "lower_face": 4.02}, "moment_muB_per_cell": 88.85, "starts_on_the_coarser_mesh": [{"start": "one of the search's", "ended": "as the one given"}, {"start": "one of the search's", "energy_eV": 0.0}], "structure": {"cell_ang": [[5.576, 0.0, 0.0], [0.0, 5.576, 0.0], [0.0, 0.0, 25.0]], "atoms_ang": ["Fe 1.393 -1.393 6.258", "Fe 2.787 -2.787 7.626", "Fe 4.181 -4.181 9.046", "Fe 5.575 -5.575 10.441", "Fe 6.969 -6.969 11.826", "Fe 8.363 -8.363 13.220", "Fe 9.754 -9.754 14.609", "Fe 11.151 -11.151 16.012", "Fe 12.548 -12.548 17.432", "Fe 1.393 1.395 6.258", "Fe 2.787 0.001 7.625", "Fe 4.181 -1.394 9.046", "Fe 5.575 -2.787 10.437", "Fe 6.969 -4.181 11.826", "Fe 8.363 -5.575 13.220", "Fe 9.754 -6.973 14.609", "Fe 11.151 -8.363 15.999", "Fe 12.548 -9.755 17.432", "Fe 13.939 -11.151 18.788", "Fe 4.181 -1.393 6.258", "Fe 5.575 -2.787 7.625", "Fe 6.970 -4.181 9.046", "Fe 8.363 -5.575 10.437", "Fe 9.757 -6.969 11.826", "Fe 11.151 -8.363 13.220", "Fe 12.549 -9.754 14.609", "Fe 13.939 -11.151 15.999", "Fe 15.331 -12.548 17.432", "Fe 16.727 -13.939 18.788", "Fe 4.181 1.395 6.258", "Fe 5.575 0.001 7.628", "Fe 6.970 -1.394 9.046", "Fe 8.363 -2.787 10.438", "Fe 9.757 -4.181 11.826", "Fe 11.151 -5.575 13.220", "Fe 12.549 -6.973 14.609", "Fe 13.939 -8.363 16.013", "Fe 15.331 -9.755 17.432", "Fe 16.727 -11.151 18.727", "P 13.939 -13.939 18.635"]}}, "clean_slab_PBEsol": {"work_function_eV": 4.01, "moment_muB_per_cell": 92.47, "largest_move_from_the_crystal's_sites_ang": 0.01}, "rigid_opening_with_guests_PBEsol": {"columns": ["opening_ang", "energy_J_per_m2", "traction_GPa", "largest_moment_muB"], "rows": ["0 | 0.0 | -0.07 | 2.25", "0.25 | 0.393 | 27.4 | 2.45", "0.45 | 1.044 | 36.0 | 2.56", "0.6 | 1.604 | 37.6 | 2.61", "0.65 | 1.792 | 37.5 | 2.62", "0.9 | 2.699 | 33.2 | 2.65", "1.4 | 3.986 | 18.8 | 2.79", "2.2 | 5.026 | 8.41 | 2.88", "apart | 5.684 | – | 2.89"]}, "rigid_opening_clean_PBEsol": {"columns": ["opening_ang", "energy_J_per_m2", "traction_GPa", "largest_moment_muB"], "rows": ["0 | 0.0 | 0.3 | 2.11", "0.25 | 0.413 | 28.7 | 2.34", "0.45 | 1.104 | 38.9 | 2.47", "0.65 | 1.917 | 41.0 | 2.54", "0.9 | 2.909 | 36.9 | 2.6", "1.4 | 4.327 | 20.5 | 2.78", "2.2 | 5.454 | 9.22 | 2.89", "apart | 6.221 | – | 2.87"]}, "notes_on_the_results": {"doubts": ["r²SCAN+rVV10 gave no result for the clean crystal. Its run crashed, or ran out of time or memory."]}, "run_times": ["PBEsol relaxation of the crystal, in VASP (1 atoms): 169 s on 16 vCPUs (AMD EPYC).", "a search of cuts and their faces on the learned potential PET-OMat (10 atoms): 63 s on 16 vCPUs (AMD EPYC).", "PBEsol relaxation of a slab, in VASP (10 atoms): 388 s on 16 vCPUs (AMD EPYC).", "PBEsol relaxation of a slab, from a shake, in VASP (10 atoms): 1,661 s on 16 vCPUs (AMD EPYC).", "a search of faces in a wider cell on the learned potential PET-OMat (40 atoms): 202 s on 16 vCPUs (AMD EPYC).", "PBEsol relaxation of a slab, in VASP, 3 runs (40 atoms): 2,625 to 16,143 s each on 32 vCPUs (AMD EPYC).", "PBEsol relaxation of a slab, from a shake, in VASP (40 atoms): 18,763 s on 32 vCPUs (AMD EPYC).", "a search of a guest's sites on the learned potential PET-OMat (40 atoms): 46 s on 16 vCPUs (AMD EPYC).", "PBEsol single point of the closed cell, in VASP, 3 runs (40 atoms): 1,104 to 3,793 s each on 32 vCPUs (AMD EPYC, Intel Xeon).", "PBEsol single point of a slab, in VASP, 4 runs (40 atoms): 4,225 to 7,282 s each on 32 vCPUs (AMD EPYC).", "PBEsol single point of a partly opened cut, in VASP, 13 runs (40 atoms): 2,888 to 7,987 s each on 32 vCPUs (AMD EPYC, Intel Xeon).", "r²SCAN relaxation of the crystal, in VASP (1 atoms): 167 s on 16 vCPUs (AMD EPYC).", "r²SCAN single point of the closed cell, in VASP, 2 runs (40 atoms): 3,023 to 4,230 s each on 32 vCPUs (AMD EPYC).", "r²SCAN single point of a slab, in VASP, 4 runs (40 atoms): 5,481 to 35,090 s each on 32 vCPUs (AMD EPYC, Intel Xeon).", "r²SCAN single point of a partly opened cut, in VASP, 2 runs (40 atoms): 7,057 to 7,136 s each on 32 vCPUs (AMD EPYC).", "RPBE relaxation of the crystal, in VASP (1 atoms): 84 s on 16 vCPUs (AMD EPYC).", "RPBE single point of the closed cell, in VASP, 2 runs (40 atoms): 3,029 to 4,063 s each on 32 vCPUs (AMD EPYC, Intel Xeon).", "RPBE single point of a slab, in VASP, 4 runs (40 atoms): 5,950 to 10,576 s each on 32 vCPUs (AMD EPYC, Intel Xeon).", "RPBE single point of a partly opened cut, in VASP, 2 runs (40 atoms): 4,119 to 5,458 s each on 32 vCPUs (AMD EPYC).", "r²SCAN+rVV10 single point of the closed cell, in VASP, 2 runs (40 atoms): 5,061 to 5,513 s each on 32 vCPUs (AMD EPYC).", "a single point, in VASP, with no result as it passed its time limit: 36,004 s on 32 vCPUs (Intel Xeon).", "r²SCAN+rVV10 single point of a slab, in VASP, 3 runs (40 atoms): 10,660 to 15,346 s each on 32 vCPUs (AMD EPYC, Intel Xeon).", "r²SCAN+rVV10 single point of a partly opened cut, in VASP, 2 runs (40 atoms): 7,371 to 10,227 s each on 32 vCPUs (AMD EPYC).", "PBEsol relaxation of the crystal with its guest, in VASP (40 atoms): 2,595 s on 32 vCPUs (AMD EPYC)."]}